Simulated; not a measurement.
{"material": "amorphous Sb₂₅Si₇Se₅₅.₁Te₁₂.₉", "family": "chalcogenide glasses", "design": {"Ge": 0, "As": 0, "Sb": 25, "Si": 7, "Ga": 0, "chalcogens": {"Se": 81, "Te": 19}}, "nominal_atomic_percent": {"Sb": 25, "Si": 7, "Se": 55.08, "Te": 12.92}, "method": "One small cell of this glass. Two learned potentials were used, both NEPs fitted to r²SCAN-D3. The second is the first, fitted further with 1,739 structures of Sb with S, Se or Te. The second quenched this cell from the melt, at the density of its own larger glasses. The first's quench, which is also among the runs, only gave the glass's own record its density. r²SCAN-D3 in the DFT code relaxed the atoms without spin, with the volume held, and HSE06 was run on the result. A gap lies between a cell's highest filled and lowest empty levels at Γ. The gap without tail states leaves about four orbitals per hundred atoms out of each band. The formation energy is from the elements' crystals, with no correction. The quench is many orders of magnitude faster than any real melt's, and the glass has no hydrogen or pores, so a deposited film may be denser or lighter. This composition may crystallise or unmix when it is really melted. The potentials' structures are approximate, which can leave the gaps a little too narrow, and the second's haven't been compared with measurements. No glass with Sb and without Ge was compared with measurements.", "check_against_measurements": "None of these values has been checked against measurements.", "atoms_in_the_cell": {"Sb": 20, "Se": 44, "Si": 6, "Te": 10}, "shows_crystalline_order": false, "formation_energy_ev_per_atom": -0.184, "r2scan_gap_ev": null, "r2scan_gap_without_tail_states_ev": 1.522, "hse06_gap_ev": null, "hse06_gap_without_tail_states_ev": 1.929, "relaxation": {"converged": true, "largest_force_left_ev_per_angstrom": 0.057}, "structure_from_the_learned_potential": {"cubic_cell_side_angstrom": 13.616, "positions_angstrom": {"Sb": [[12.338, 12.305, 7.952], [6.647, 0.716, 4.081], [9.773, 1.363, 6.517], [12.709, 2.312, 2.353], [13.262, 12.314, 1.198], [4.608, 10.412, 11.247], [9.836, 0.956, 10.596], [1.018, 1.583, 7.542], [9.255, 8.979, 10.504], [6.077, 10.757, 2.448], [9.705, 5.513, 8.025], [4.251, 0.734, 9.411], [7.828, 3.913, 10.723], [4.821, 8.242, 7.894], [5.707, 5.454, 3.62], [5.918, 1.948, 13.204], [2.287, 3.704, 4.615], [12.442, 7.016, 4.431], [12.277, 5.05, 12.032], [2.042, 2.083, 0.512]], "Se": [[1.259, 10.426, 2.394], [7.15, 1.346, 6.549], [5.987, 7.811, 4.785], [2.715, 12.165, 5.793], [7.126, 5.16, 8.445], [3.785, 9.244, 13.514], [12.183, 7.256, 1.726], [9.76, 12.804, 7.981], [1.475, 12.142, 12.944], [10.927, 10.561, 3.037], [10.45, 2.81, 8.655], [12.066, 10.309, 6.285], [8.27, 11.487, 10.571], [8.922, 8.948, 0.588], [6.731, 11.812, 4.698], [7.784, 4.427, 4.896], [6.98, 6.216, 1.467], [3.185, 0.861, 6.176], [3.334, 6.112, 7.922], [11.781, 9.753, 10.034], [1.594, 6.313, 4.395], [10.272, 6.087, 10.566], [9.339, 7.653, 4.157], [0.644, 4.156, 1.355], [9.147, 8.598, 7.892], [6.798, 11.311, 12.384], [1.234, 0.841, 2.807], [7.199, 1.483, 9.932], [11.704, 11.024, 13.107], [4.161, 0.431, 12.013], [13.543, 4.151, 9.924], [9.547, 2.706, 12.526], [2.535, 9.423, 8.337], [4.342, 2.799, 1.536], [12.353, 1.134, 13.582], [5.298, 12.081, 8.522], [8.626, 12.782, 0.944], [0.42, 3.835, 6.36], [1.964, 12.827, 9.477], [8.96, 4.968, 1.466], [5.524, 4.155, 11.909], [4.322, 12.519, 1.658], [12.929, 0.34, 6.012], [11.364, 4.639, 4.397]], "Si": [[10.021, 10.947, 0.98], [11.427, 8.909, 7.968], [10.376, 8.465, 2.283], [3.137, 11.584, 7.962], [2.766, 11.055, 0.831], [9.355, 5.427, 3.643]], "Te": [[12.696, 6.757, 7.561], [5.862, 8.003, 10.518], [12.722, 0.528, 10.96], [2.172, 3.671, 11.056], [0.285, 7.417, 12.006], [9.294, 0.701, 2.94], [3.953, 9.139, 3.855], [4.356, 4.247, 6.59], [2.889, 6.987, 2.277], [2.707, 6.178, 12.151]]}}, "structure_relaxed_by_dft": {"cubic_cell_side_angstrom": 13.616, "positions_angstrom": {"Sb": [[12.147, 12.142, 8.031], [6.576, 0.491, 4.194], [9.768, 1.056, 6.414], [13.043, 2.26, 3.102], [13.063, 12.323, 1.153], [4.593, 10.454, 11.119], [10.434, 0.832, 10.653], [1.111, 1.32, 7.445], [9.115, 8.904, 10.597], [5.827, 10.497, 2.585], [9.74, 5.775, 8.023], [4.763, 0.86, 9.434], [7.913, 3.472, 10.392], [5.507, 7.714, 7.926], [5.538, 5.545, 3.56], [5.9, 1.796, 13.048], [2.385, 4.061, 4.49], [12.462, 7.095, 4.325], [12.544, 4.927, 11.562], [2.011, 2.032, 0.712]], "Se": [[1.442, 10.524, 2.87], [7.146, 1.327, 6.571], [5.809, 7.722, 4.912], [2.851, 11.864, 5.933], [6.968, 5.582, 8.18], [3.845, 9.21, 0.214], [12.209, 7.675, 1.658], [9.615, 12.291, 7.339], [1.401, 12.017, 13.088], [10.587, 10.966, 3.053], [10.699, 2.382, 8.503], [12.692, 10.086, 6.557], [8.372, 11.372, 10.393], [8.802, 9.16, 0.615], [6.799, 11.586, 4.727], [7.736, 4.502, 4.554], [6.524, 6.477, 1.315], [3.312, 0.556, 6.175], [3.182, 6.461, 7.912], [11.814, 9.646, 10.095], [1.552, 6.541, 4.474], [10.225, 5.857, 10.605], [9.337, 7.892, 4.13], [0.655, 4.078, 1.683], [9.36, 8.45, 7.863], [6.873, 11.46, 12.199], [1.493, 0.716, 2.944], [7.213, 0.929, 10.286], [11.357, 11.374, 13.008], [3.878, 0.6, 11.847], [0.483, 4.263, 9.577], [9.478, 2.565, 12.324], [2.671, 9.418, 8.994], [4.366, 2.858, 1.345], [12.241, 1.139, 0.375], [5.205, 11.923, 8.795], [8.201, 12.987, 0.935], [0.146, 3.295, 5.499], [1.626, 12.943, 9.274], [8.712, 5.544, 1.143], [5.916, 4.126, 11.891], [4.401, 12.467, 1.639], [12.982, 0.011, 6.04], [11.203, 4.786, 4.008]], "Si": [[9.719, 11.245, 0.952], [11.746, 8.691, 8.06], [10.365, 8.792, 2.269], [2.982, 11.461, 8.191], [2.688, 11.031, 1.078], [9.217, 5.71, 3.361]], "Te": [[12.738, 6.482, 7.537], [6.021, 8.05, 10.795], [13.081, 1.296, 11.593], [2.299, 3.829, 11.281], [0.193, 7.501, 11.574], [9.075, 0.905, 2.809], [3.592, 9.176, 4.002], [3.794, 4.142, 7.018], [2.901, 7.292, 1.921], [2.668, 6.484, 12.222]]}}, "notes_on_the_results": {"why_null": "Values of r2scan_gap_ev and hse06_gap_ev that aren't known to be sound are left out."}, "run_times": ["the first learned potential's quench at 0.5 K/ps in LAMMPS, 4 melts to a run, 4 runs (399 to 401 atoms): 5,718 to 6,233 s each on 4 vCPUs (AMD EPYC).", "the second learned potential's quench at 0.5 K/ps in LAMMPS, 16 melts to a run: 4,526 s on 16 vCPUs (Intel Xeon).", "the second learned potential's quench of small cells in LAMMPS, 6 cells to a run: 129 s on 8 vCPUs (AMD EPYC).", "r²SCAN-D3 relaxation of the atoms in the DFT code, 6 cells to a run: 740 s on 16 vCPUs (Intel Xeon).", "HSE06 single point, 6 cells to a run: 264 s on 16 vCPUs (Intel Xeon).", "r²SCAN-D3 single point, 6 cells to a run: 87 s on 16 vCPUs (AMD EPYC)."]}